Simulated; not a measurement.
{"film": "amorphous In–Ga–Zn oxide (In:Ga:Zn = 2:1:3)", "defect": "an added N₂ molecule", "series": "N₂ molecules in amorphous In–Ga–Zn oxide (In:Ga:Zn = 2:1:3), from site to site", "method": "Plane-wave PAW DFT in our DFT code, at the one k-point (¼, ¼, ¼) and at the film's own fixed lattice. r²SCAN found the structures, with the middle of a smooth cutoff at 330 eV in the searches and then at 540 eV. HSE06, DD-PBE0 and HISS are single points at those structures, at 510 eV. DD-PBE0 has 1/ε∞ = 0.26 of exact exchange, by the film's calculated ε∞, and HISS is a double range-separated hybrid. An even number of electrons was relaxed without spin, and then tested for a lower magnetic state in r²SCAN, but not in the hybrids. \"HSE06, relaxed\" is no single point, but has each structure converged again in HSE06. At each charge DFT relaxed starting structures about the site. Where a first round of those gave a form of the wanted sort, with an even number of electrons, a learned potential proposed more. The lowest form of that sort was taken, which needn't be the lowest in the cell. Where hops were searched, it then settled, step by step, into any lower minimum that it reaches with its charge kept, either over less than 0.2 eV or, if that minimum is no hop away, by a way no higher than its lowest hop. The film wasn't annealed about it. Only whole, neutral N₂ was searched. The first starts lay within about 3.5 Å of the chosen O, and were followed wherever they relaxed to. No dispersion correction was added, which would lower a molecule's energy in the film. Its turning and rattling are treated as harmonic vibrations, which is crude in a wide void. A hop moves the defect by over 1.5 Å, or changes which anions are bonded to each other. It keeps its charge all the way, and in r²SCAN has a barrier back of at least 0.15 eV. Ways on which the charge leaves for a band weren't aimed at, and don't count. A hop may only cross the void that it's in, and leaving that can take several times as much, so the lowest doesn't show how mobile it is. It starts beside its cell's widest void, so the barriers to leaving that are probably higher than those between narrower places. A hop's barrier is r²SCAN's highest saddle over the start, with no zero-point energy or correction for images. Where it has several, those within 0.1 eV of that one were tested too, and some lower ones, as where its prefactor is large. Its rate adds the waiting time over any of them that lengthens the wait by a quarter or more in some method. An untested one may still be the slowest. A rate is along that one way, and counts no time in any minimum but the start. A hop's end may fall further. A single hop may be undone, so these aren't the activation energies of diffusion. Climbing-image nudged elastic bands (NEBs) ran towards the likeliest neighbouring minima. A saddle was sought at each hump, and any that converged was relaxed down both sides, until saddles, or NEBs with no hump, joined the two ends, or a few rounds had run. The lowest hops found are given, with each sort of end in turn. Rates are from harmonic transition-state theory with quantum modes and no thermal expansion, times Skodje and Truhlar's tunnelling factor for a parabolic barrier. A prefactor is one saddle's rate divided by exp(−barrier/kT), so it includes the zero-point energy, which the barrier leaves out. Every method's rate has r²SCAN's prefactor, in which any other mode within 15 cm⁻¹ of zero counts as 15. The modes are the whole cell's, at the lower cutoff. Structures and charges are r²SCAN's. A way that was still unjoined after a few rounds of NEBs was dropped, unless those put it under every joined hop, in which case more were run. In, Ga and Zn count as bonded to O, F or N within 2.65, 2.35 and 2.5 Å, and to Cl within 0.35 more. Two anions are bonded within 2.1 Å, or 2.3 with Cl. A metal's count of O leaves out an added O₂. Its bond to O is broken or made if it passes that length by 0.15 Å on both sides.", "film's_making": "The film is modelled by 7 cubic, periodic and stoichiometric cells of 162 atoms, with no surface and no hydrogen of their own. A learned potential cooled each from a melt, at 10 K/ps from 1,900 to 700 K, at no pressure. 3 more of this film's cells were dropped for beginning to crystallise. r²SCAN relaxed the cells to zero pressure, though a cube keeps a shear stress of about 1 GPa, and aged them: it put a vacancy (neutral, and +2) or a proton at each O, or a hydride beside each metal atom, relaxed, undid that and relaxed again, and kept any form that was over 0.04 eV lower with no O–O or metal–metal bond. A wider search can still find lower ones. A sputtered or ALD film isn't made so, and its structure may differ.", "known_errors": "At 14 sites of seven such defects in two compositions, r²SCAN's search was repeated with about twice the starts and paths. Two, of F and Cl in an O's place, found lower starts and hadn't ended. Of the others' 14 lowest barriers, eight stayed within 0.05 eV, and six fell, by 3 to 23%, so a lower hop is often missed. Converged again in cells four times as large, in r²SCAN at the lower cutoff, 13 barriers moved by 0.06 eV (root mean square; 4% of their mean), and one of them by about 20%. Another, which moves 26 atoms, didn't converge there. At the same structures, 94 r²SCAN barriers, none of them O₂'s, differed in VASP by 0.05 eV (root mean square; 4% of their mean), and the oxide ion's by 9%. Against the RPA at the same structures, 131 barriers of F, Cl, N₂ and the oxide ion differed by 8% in r²SCAN, 4% in HSE06, 5% in DD-PBE0 and 14% in HISS (root mean squares, over their mean of 1.3 eV). These defects' prefactors weren't tested, and nor was the harmonic approximation.", "lab_check": "We know of no measured barrier or rate that is surely this defect's, so these values are unchecked.", "cell": {"atoms": "In24 Ga12 Zn36 O90", "side_Å": 12.63, "film's_density_g/cm³": 6.06}, "site": "cell 4, site 134, an O that was chosen beside its cell's widest void", "charges": [{"charge": "0", "start": {"it_is": "an N₂ molecule", "bonds": ["N–N at 1.102 Å"], "its_anions": [{"atom": "N", "its_metals_(and_how_many_O_each_has)": "none", "Bader_charge_e": -0.01}, {"atom": "N", "its_metals_(and_how_many_O_each_has)": "Zn at 2.48 Å (4 O)", "Bader_charge_e": -0.14}]}, "search": "12 relaxations at neighbouring places, 17 NEBs and 9 saddles, some of which may be the same", "hops": [{"hop": "N₂ moves to another place", "its_move_Å": 2.48, "saddles_on_the_way": 2, "film's_change": {"furthest_move": "N by 3.26 Å", "move_over_0.5_Å": "2 N, 7 O and 4 Zn", "bonds_broken": "1 In–O and 4 Zn–O", "bonds_made": "3 In–O, 1 Ga–O and 5 Zn–O"}, "saddle": {"its_unstable_mode_moves_most": "O", "bonds": ["N–N at 1.101 Å"], "its_anions": [{"atom": "N", "its_metals_(and_how_many_O_each_has)": "Zn at 2.48 Å (4 O)", "Bader_charge_e": -0.03}, {"atom": "N", "its_metals_(and_how_many_O_each_has)": "Zn at 2.35 Å (4 O)", "Bader_charge_e": -0.12}], "moving_O's_metals": "Zn at 1.85 Å (4 O), In at 2.01 Å (6 O)", "atoms_within_3.5_Å_of_the_moving_O_xyz": "O 0.00 0.00 0.00; Zn -1.81 0.16 -0.36; In 1.46 1.25 -0.61; O 2.59 -0.31 0.61; N -1.10 0.81 2.34; In -0.11 -1.18 -2.60; O 0.21 0.99 -2.70; O 0.03 -2.93 0.28; O -2.05 -1.26 -1.75; In 2.06 -2.24 0.07; In 1.81 -0.24 2.61; O 2.00 -1.57 -2.12; O 0.25 -1.65 2.93; O -3.30 0.00 0.86; N -1.49 0.10 3.08", "imaginary_wavenumber_cm⁻¹": 106}, "end": {"it_is": "an N₂ molecule", "bonds": ["N–N at 1.099 Å"], "its_anions": [{"atom": "N", "its_metals_(and_how_many_O_each_has)": "In at 2.59 Å (6 O)", "Bader_charge_e": -0.1}, {"atom": "N", "its_metals_(and_how_many_O_each_has)": "none", "Bader_charge_e": -0.03}]}, "end_over_the_start_eV": {"r²SCAN": 0.8, "HSE06": 0.91, "DD-PBE0": 0.92, "HISS": 1.13}, "barrier_eV": {"r²SCAN": 1.29, "HSE06": 1.4, "DD-PBE0": 1.41, "HISS": 1.55}, "barrier's_range_across_methods": {"eV": 0.26, "percent_of_their_mean": 18}, "zero-point_change_eV": -0.03, "rates": {"100 °C": {"prefactor_THz": 15.0, "log10_of_the_rate_per_second": {"r²SCAN": -4.2, "HSE06": -5.7, "DD-PBE0": -5.8, "HISS": -7.7}, "range_in_decades": 3.5}, "250 °C": {"prefactor_THz": 14.0, "log10_of_the_rate_per_second": {"r²SCAN": 0.8, "HSE06": -0.3, "DD-PBE0": -0.4, "HISS": -1.7}, "range_in_decades": 2.5}, "400 °C": {"prefactor_THz": 14.0, "log10_of_the_rate_per_second": {"r²SCAN": 3.5, "HSE06": 2.7, "DD-PBE0": 2.6, "HISS": 1.6}, "range_in_decades": 1.9}}, "notes": ["At the saddle, relaxing in HSE06 led to another structure, with a move of 0.8 Å, so that has no value.", "At the end, relaxing in HSE06 led to another structure, with a move of 0.7 Å, so that has no value.", "Much of the cell rearranges on the way, so its barrier and prefactor may depend strongly on the cell's size."]}], "barriers_of_the_other_hops_that_were_found,_in_r²SCAN_at_the_lower_cutoff_eV": [2.32, 2.77, 2.78]}], "note_on_the_runs": "A run of rough relaxations has up to four, with the time of all and the steps of the longest.", "run_times": ["rough r²SCAN relaxations of a search, in our DFT code, 3 runs (164 atoms): 789 to 1,728 s each on 4 vCPUs (Intel Xeon).", "rough r²SCAN bands, with their saddles and descents, in our DFT code, 17 runs (164 atoms): 195 to 6,913 s each on 4 vCPUs (AMD EPYC, AMD EPYC 9755, Intel Xeon).", "r²SCAN saddle search and single point, in our DFT code (164 atoms): 199 s on 8 vCPUs (AMD EPYC).", "single points in HSE06, DD-PBE0, HISS, with the search for lower states, in our DFT code, 2 runs (164 atoms): 37 to 67 s each on one H100.", "HSE06 saddle search and single point, in our DFT code (164 atoms): 45 s on one H100.", "r²SCAN relaxation and single point, in our DFT code (164 atoms): 153 s on 8 vCPUs (AMD EPYC).", "HSE06 relaxation and single point, in our DFT code (164 atoms): 36 s on one H100.", "the whole cell's rough r²SCAN force constants, by finite differences, in our DFT code, 3 runs (164 atoms): 191 to 218 s each on one H100.", "single points in r²SCAN, HSE06, DD-PBE0, HISS, with the search for lower states, in our DFT code, 2 runs (164 atoms): 43 to 81 s each on one H100."]}